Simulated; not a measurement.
{"formula": "Ni7P3", "space_group": "R-3", "property": "orbital make-up of the electronic states", "method": {"name": "r²SCAN, with Löwdin's projections of the states", "program": "our DFT code", "known_error": "In our tests on 61 crystals, our DFT code and VASP agreed within 0.05 eV on a centre and 1 point on a share nine times in ten, but another choice of orbitals often changes a share by 10 to 60% of itself, and typically moves a centre by 0.1 eV, or by 0.3 for an early metal's d and 0.7 for a metal's p."}, "notes": ["Our DFT code projects the states on free atoms' orbitals, made orthogonal by Löwdin's method, and our own script averages over energy, so counts and shares are approximate.", "A shell's centre is the mean energy of the middle 80% of its filled states, over all its element's atoms, and its marks are the means around their 10% and 90% points. Its count includes its share of the bonds, so a formally empty shell has one too.", "Energies are from the Fermi level, and states are counted down to −12 eV, or −17 for P 3p. A shell may have gaps between its marks, so its centre is a mean and needn't be a level. Weight in a distant band can pull a mark far out, and the centre too.", "Densities of states are of both spins, and are converged to about 5%, except beside narrow peaks and in dips. Those at the Fermi level are averaged over about 0.1 eV, so beside a steep edge they take in its tail.", "The rest of the states lies in shells that aren't named, such as most elements' outer s, or in no orbital, as between the atoms. Most metals' empty p shells aren't projected on, so their neighbours' counts and shares take in part of that weight."], "values": {"filled_shells": {"Ni 3d": {"electrons_per_atom": 8.9, "centre_eV": -2.33, "lower_mark_eV": -4.5, "upper_mark_eV": -0.9}, "P 3p": {"electrons_per_atom": 3.8, "centre_eV": -5.79, "lower_mark_eV": -7.7, "upper_mark_eV": -2.5}}, "states_at_the_fermi_level_per_eV_per_atom": 0.42, "mean_states_per_eV_per_atom_in_ranges_from_the_fermi_level": {"−1.5 to 0 eV": 1.24, "−0.3 to 0 eV": 0.58, "0 to 0.3 eV": 0.33, "0 to 1.5 eV": 0.39}, "shares_at_the_fermi_level_percent": {"Ni 3d": 71, "P 3p": 20, "the rest": 10}, "states_at_the_fermi_level_per_eV_per_atom_of_its_element": {"Ni 3d": 0.42, "P 3p": 0.27}}, "structure": {"cell": {"a": 10.907, "c": 6.505}, "sites": [["Ni", "6c", 0, 0, 0.1839], ["Ni", "18f", 0.03, 0.2392, 0.3724], ["Ni", "18f", 0.0752, 0.5681, 0.6565], ["P", "18f", 0.0131, 0.1936, 0.7112]], "relaxed_in": "r²SCAN", "starting_structure": "a guess, made by putting other elements into another crystal's structure, and relaxing or resizing it with learned potentials"}, "ground_state": {"method": "r²SCAN", "program": "our DFT code", "energy_above_hull_meV_per_atom": 31, "magnetic_order": "none"}, "notes_on_the_results": {"notes": ["Within 1.5 eV of the Fermi level the density of states, per eV and atom and averaged over about 0.1 eV, is highest (2.28) at −1.30 eV. Within 1.5 eV of the Fermi level it is lowest (0.28) at +0.50 eV."]}, "run_times": {"this_property": ["Our DFT code, r²SCAN single point with density of states (20 atoms, 7×7×7 k-mesh, 12×12×12 k-mesh for the density of states): 1.7 min on 16 vCPUs (Intel Xeon)."]}}